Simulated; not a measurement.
{"material": "MgAg2Cd", "structure_type": "space group Fm-3m", "space_group": "Fm-3m (225)", "method": "Plane-wave PAW DFT, on a perfect, fully ordered crystal. r²SCAN, PBEsol and RPBE each relaxed it at 0 K within its space group, and searched its primitive cell for a lower electronic or magnetic state. Each keeps its own lattice. The main method is r²SCAN, whose lattice and moments any further method takes, with no such search. Spin–orbit coupling is left out unless it's named. The values are thermal means at 295 K over the interpolated bands' Fermi surface, of both spins. ρλ is the resistivity times the mean free path if every state has the same path, and at equal specularity and reflection a lower one usually means that walls and grain boundaries cost less. Its mean is that of the mean conductivity. The ballistic conductance is per area of the named plane. Sheets are counted in the double-zone scheme where the space group sticks bands together. A separate HSE06 run did search for a lower state, and the doubts give its result. These values have no lab check of their own.", "conventional_cell_by_method": {"r²SCAN": {"a_A": 6.6408}, "PBEsol": {"a_A": 6.5833}, "RPBE": {"a_A": 6.8101}}, "primitive_cell_in_r²SCAN": {"vectors_A": [[0.0, 3.3204, 3.3204], [3.3204, 0.0, 3.3204], [3.3204, 3.3204, 0.0]], "fractional_sites": [["Mg", 0.0, 0.0, 0.0], ["Ag", 0.25, 0.25, 0.25], ["Ag", 0.75, 0.75, 0.75], ["Cd", 0.5, 0.5, 0.5]]}, "by_method": {"r²SCAN": {"rho_lambda_1e-16_ohm_m2": 9.37, "ballistic_conductance_1e15_S_m2": {"(001)": 0.799, "(110)": 0.783, "(111)": 0.822, "mean over all planes": 0.8}, "area_of_both_spins_per_A2": 32.6, "mean_speed_1e5_m_s": 14.6, "states_per_eV_and_atom": 0.257}, "PBEsol": {"rho_lambda_1e-16_ohm_m2": 9.19, "ballistic_conductance_1e15_S_m2": {"(001)": 0.815, "(110)": 0.798, "(111)": 0.838, "mean over all planes": 0.816}, "area_of_both_spins_per_A2": 33.3, "mean_speed_1e5_m_s": 14.1, "states_per_eV_and_atom": 0.265}, "RPBE": {"rho_lambda_1e-16_ohm_m2": 9.72, "ballistic_conductance_1e15_S_m2": {"(001)": 0.773, "(110)": 0.755, "(111)": 0.793, "mean over all planes": 0.772}, "area_of_both_spins_per_A2": 31.5, "mean_speed_1e5_m_s": 13.8, "states_per_eV_and_atom": 0.285}, "r²SCAN with spin–orbit coupling": {"rho_lambda_1e-16_ohm_m2": 9.41, "ballistic_conductance_1e15_S_m2": {"(001)": 0.795, "(110)": 0.78, "(111)": 0.819, "mean over all planes": 0.797}, "area_of_both_spins_per_A2": 32.5, "mean_speed_1e5_m_s": 14.6, "states_per_eV_and_atom": 0.257}, "LAK": {"rho_lambda_1e-16_ohm_m2": 9.33, "ballistic_conductance_1e15_S_m2": {"(001)": 0.8, "(110)": 0.786, "(111)": 0.829, "mean over all planes": 0.804}, "area_of_both_spins_per_A2": 32.8, "mean_speed_1e5_m_s": 14.8, "states_per_eV_and_atom": 0.255}, "TASK": {"rho_lambda_1e-16_ohm_m2": 9.5, "ballistic_conductance_1e15_S_m2": {"(001)": 0.789, "(110)": 0.773, "(111)": 0.809, "mean over all planes": 0.789}, "area_of_both_spins_per_A2": 32.2, "mean_speed_1e5_m_s": 15.5, "states_per_eV_and_atom": 0.24}, "HSE06": {"rho_lambda_1e-16_ohm_m2": 9.33, "ballistic_conductance_1e15_S_m2": {"(001)": 0.801, "(110)": 0.785, "(111)": 0.827, "mean over all planes": 0.804}, "area_of_both_spins_per_A2": 32.8, "mean_speed_1e5_m_s": 16.0, "states_per_eV_and_atom": 0.237}}, "mean_rho_lambda": {"range_across_methods_as_percent_of_their_mean": 5.6, "over_copper's_in_the_same_functional": {"r²SCAN": 1.43, "PBEsol": 1.41, "RPBE": 1.4, "r²SCAN with spin–orbit coupling": 1.43, "LAK": 1.42, "TASK": 1.45, "HSE06": 1.42}}, "sheets_in_r²SCAN_at_0_K_with_at_least_1_percent_of_the_area": [{"copies": 1, "form": "open", "percent_of_the_area": 44.0, "mean_speed_1e5_m_s": 15.2}, {"copies": 1, "form": "open", "percent_of_the_area": 43.0, "mean_speed_1e5_m_s": 13.6}, {"copies": 1, "form": "closed, around holes", "percent_of_the_area": 14.0, "mean_speed_1e5_m_s": 15.8}], "percent_of_the_projected_states_within_0.1_eV_of_the_Fermi_level_in_r²SCAN": {"Mg s": 9, "Mg p": 11, "Ag s": 20, "Ag p": 28, "Ag d": 7, "Cd s": 9, "Cd p": 16}, "notes_on_the_results": {"doubts": ["In HSE06 the program warned of a possible lower state, with a gap or unpaired spins, though true metals can get that warning too. A search of the primitive cell found none."]}, "run_times": ["r²SCAN relaxation of the crystal, with a search for lower electronic states, in the DFT code (4 atoms): 33 s on 32 vCPUs (Intel Xeon).", "PBEsol relaxation of the crystal, with a search for lower electronic states, in the DFT code (4 atoms): 33 s on 32 vCPUs (AMD EPYC).", "RPBE relaxation of the crystal, with a search for lower electronic states, in the DFT code (4 atoms): 34 s on 32 vCPUs (AMD EPYC).", "r²SCAN Fermi surface, in the DFT code (4 atoms): 30 s on 16 vCPUs (Intel Xeon).", "PBEsol Fermi surface, in the DFT code (4 atoms): 6 s on 16 vCPUs (AMD EPYC).", "RPBE Fermi surface, in the DFT code (4 atoms): 9 s on 16 vCPUs (AMD EPYC).", "r²SCAN with spin–orbit coupling Fermi surface, in the DFT code (4 atoms): 56 s on 16 vCPUs (Intel Xeon).", "LAK Fermi surface, in the DFT code (4 atoms): 7 s on 16 vCPUs (AMD EPYC).", "TASK Fermi surface, in the DFT code (4 atoms): 6 s on 16 vCPUs (AMD EPYC).", "HSE06 Fermi surface, in the DFT code (4 atoms): 22 s on 16 vCPUs (Intel Xeon 6975P-C).", "HSE06 Fermi surface after a search for lower electronic states, in the DFT code (4 atoms): 187 s on 16 vCPUs (Intel Xeon)."]}